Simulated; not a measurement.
{"material": "F-43m LiAlSi(110) on P-4m2 HgCdTe₂(100) [zincblende (110)]", "family": "junctions of semiconductors and insulators", "design": {"substrate": "HgCdTe2", "film": "LiAlSi", "fit": 1}, "method": "One abrupt interface between two stoichiometric slabs in vacuum, at 0 K, with the film strained to the substrate. Indices are on the axes of each space group's standard setting. Each crystal was relaxed beforehand in r²SCAN+rVV10 in VASP. The learned potential PET-MAD ranked its faces and endings, and with D3 chose the arrangement, and but for magnetic metals and some other magnets set the film's thinning and inner displacements and each slab's far face, which DFT holds as they are. r²SCAN+rVV10 in our DFT code (PAW, 480 eV, dipole correction) relaxed up to 6 Å on each side of the interface, and the same atoms of each slab alone, for up to three pairs of endings. The values are those of the pair with the highest work of separation less the cost of its two cuts, which is the potential's less what the bare slabs gain in DFT. Band edges are those of the unstrained bulk crystals in HSE06, plus any spin–orbit shift from r²SCAN in VASP, lined up by the atoms' potentials in each slab's middle, and followed to the interface along any field there.", "check_against_measurements": {"summary": "The valence offsets were compared with published measurements on 103 pairs, whatever face was measured, and the conduction offsets on 40, many of them derived from measured gaps. They were 0.91 and 0.93 eV off (root mean square). Half of the valence offsets were within 0.38 eV, but 19 missed by over 1 eV, and the worst by 3.9 eV. Sorted afterwards, those with a face that is said to be made neutral by a partly filled plane, or with a warning of a field, did no better than predicting no change, and those with a gap of over 6 eV were about 1.2 eV off. The work and the dipole are unchecked. About a fifth of the library was added after this comparison: most of its magnets, ordered alloys and semimetals, every crystal of over 24 atoms, and those with Pr, Nd or a noble gas.", "properties": {"valence offset": {"bar": "missed, with a mean error in a change of 0.92 eV, against a bar of 0.35 and 1.76 for predicting no change", "least_change_taken_as_resolved": "0.95 eV"}, "conduction offset": {"bar": "missed, with a mean error in a change of 0.70 eV, against a bar of 0.35 and 1.42 for predicting no change", "least_change_taken_as_resolved": "0.95 eV"}}}, "known_limit": "Our DFT code often warns that a k-mesh, which is shifted off Γ, lacks the crystal's symmetry. For 107 bulk crystals with that warning, the HSE06 gaps were within 0.1 eV of VASP's. Its effect on the slabs is untested.", "warnings": ["Spin–orbit coupling may close or invert HgCdTe₂'s gap, which these edges don't allow for, so they may be out by a few tenths of an eV.", "Under this face, HgCdTe₂'s ordered cell has planes with unlike shares of Hg and Cd, where a random alloy's are alike. So its bare levels and the values belong to this ordering and ending, and needn't be the alloy's.", "HgCdTe₂ is a small ordered cell, which stands for a crystal whose mixed atoms are usually disordered. Its gap and band edges may differ from a random one's by a few tenths of an eV.", "Nothing tests how far the two crystals would react in time, or whether this interface could be grown. Other faces, endings or oxygen contents can give very different values."], "caution": "Some of these results are doubtful; see the notes after them.", "substrate": {"formula": "HgCdTe2", "space_group": "P-4m2", "lattice_lengths_A": [4.609, 4.609, 6.555], "face": "(100)", "cells_in_the_ending": 1, "outer_planes_before_relaxing": "HgTe, CdTe at 2.3 Å", "on_the_relaxed_bare_face": "each element's outermost atom lies at a depth of 0.0 Å for Te, 0.8 Å for Hg and 2.4 Å for Cd", "hse06_gap_eV": 0.43, "r2scan_rvv10_gap_without_spin_orbit_coupling_eV": 0.29, "spin_orbit_coupling_included": true, "bare_ionisation_energy_eV": 5.21, "bare_electron_affinity_eV": 4.77}, "film": {"formula": "LiAlSi", "space_group": "F-43m", "lattice_lengths_A": [5.909, 5.909, 5.909], "face": "(110)", "cells_in_the_ending": 1, "outer_planes_before_relaxing": "LiAlSi, LiAlSi at 2.1 Å", "on_the_relaxed_bare_face": "each element's outermost atom lies at a depth of 0.0 Å for Li, 0.2 Å for Si and 0.8 Å for Al", "note": "The lattice lengths are the unstrained crystal's, and the bare levels the strained film's.", "hse06_gap_eV": 0.46, "r2scan_rvv10_gap_without_spin_orbit_coupling_eV": 0.27, "spin_orbit_coupling_included": false, "bare_ionisation_energy_eV": 3.88, "bare_electron_affinity_eV": 3.41}, "fit": "4 cells of LiAlSi(110) on 3 of HgCdTe₂(100), with [1-10] along [011], in 90.6 Å² and 192 atoms; the film is strained by −3.9% and −4.5% in the plane and +1.6% along its normal", "values": {"valence_offset_eV": 0.88, "conduction_offset_eV": 0.91, "work_of_separation_J_per_m2": 0.8, "shortest_distance_across_A": 2.48, "interface_dipole_eV": -0.45, "alignment": "a broken gap (type III), with the lower conduction edge in HgCdTe₂ and the higher valence edge in LiAlSi"}, "standard_errors": {"valence_offset_eV": 0.2, "conduction_offset_eV": 0.2, "interface_dipole_eV": 0.2}, "definitions": {"valence_offset_eV": "The film's valence edge less the substrate's.", "conduction_offset_eV": "The film's conduction edge less the substrate's.", "work_of_separation_J_per_m2": "The energy to part the interface into two relaxed slabs, with the film still strained.", "shortest_distance_across_A": "The shortest distance between an atom of the substrate and one of the film.", "interface_dipole_eV": "How far joining raises the film's levels against the substrate's, from where a common vacuum level puts them.", "standard_errors": "Rough allowances for tied endings, a field in a slab, charge in r²SCAN's bands or a semimetal's gap on the k-mesh. They aren't statistical, and leave out the method's own error."}, "search": ["the learned potential PET-MAD, with D3's dispersion, relaxed 32 placings of 2 pairs of endings, and has a work of separation of 0.86 J/m² for this one", "HgCdTe₂ ends, before relaxing and in one cell of its face, in HgTe, CdTe at 2.3 Å", "LiAlSi ends, before relaxing and in one cell of its face, in LiAlSi, LiAlSi at 2.1 Å", "HgCdTe₂'s indices are on its ordered cell's axes, and its (100) is the (110) face of its parent zincblende"], "other_endings": ["in the same DFT with HgCdTe₂ ending in CdTe, HgTe at 2.3 Å, which ranks 0.18 J/m² behind: valence offset +0.90 eV, conduction offset +0.93 eV, dipole −0.32 eV and work of separation 0.62 J/m², with a bare ionisation energy of 5.10 eV for HgCdTe₂ and Si–Cd nearest across (its joined cell's furthest atom, of Cd, moved 0.72 Å; less sure, for charge in r²SCAN's own bands)"], "bonding": "shortest distance across 2.48 Å (Si–Hg, the film's atom first); contacts within 1.17 times their covalent radii and 0.7 Å of both atoms' shortest: Si–Hg 1.1 per nm² at 2.48 Å, Al–Hg 2.2 per nm² at 2.55–2.59 Å, Li–Hg 4.4 per nm² at 2.59–3.00 Å, Si–Te 2.2 per nm² at 2.60–2.62 Å, Al–Te 1.1 per nm² at 2.65 Å, Li–Te 3.3 per nm² at 2.66–3.06 Å", "structure": {"cell_A": [[4.609, 6.555, 0.0], [-9.218, 6.555, 0.0], [0.0, 0.0, 60.48]], "symbols": "Cd Te Hg Te Cd Te Hg Te Cd Te Hg Te Cd Te Hg Te Cd Te Hg Te Cd Te Hg Te Cd Te Hg Te Cd Te Hg Te Cd Te Hg Te Cd Te Hg Te Cd Te Hg Te Cd Te Hg Te Cd Te Hg Te Cd Te Hg Te Cd Te Hg Te Li Al Si Li Al Si Li Al Si Li Al Si Li Al Si Li Al Si Li Al Si Li Al Si Li Al Si Li Al Si Li Al Si Li Al Si Li Al Si Li Al Si Li Al Si Li Al Si Li Al Si Li Al Si Li Al Si Li Al Si Li Al Si Li Al Si Li Al Si Li Al Si Li Al Si Li Al Si Li Al Si Li Al Si Li Al Si Li Al Si Li Al Si Li Al Si Li Al Si Li Al Si Li Al Si Li Al Si Li Al Si Li Al Si Li Al Si Li Al Si Li Al Si Li Al Si Li Al Si Li Al Si", "substrate_atoms": 60, "positions_from_the_learned_potential_A": [[-2.3, 9.4, 8.62], [-4.61, 8.07, 7.8], [-4.61, 6.68, 10.22], [-6.91, 4.98, 10.39], [-2.3, 9.83, 12.64], [-4.61, 8.2, 12.64], [-4.61, 6.56, 14.95], [-2.3, 11.46, 14.95], [-2.3, 9.83, 17.25], [-4.61, 8.2, 17.25], [-4.61, 6.56, 19.55], [-2.3, 11.46, 19.55], [-2.3, 9.83, 21.86], [-4.61, 8.2, 21.86], [-4.61, 6.56, 24.16], [-2.3, 11.46, 24.16], [-2.6, 9.94, 26.49], [-4.68, 8.05, 26.66], [-3.08, 7.56, 29.05], [-2.57, 11.63, 28.83], [-6.91, 9.4, 8.62], [0.0, 1.51, 7.8], [0.0, 0.12, 10.22], [2.31, 4.98, 10.39], [2.3, 3.28, 12.64], [-0.0, 1.65, 12.64], [0.0, 0.0, 14.95], [2.3, 4.91, 14.95], [2.3, 3.28, 17.25], [-0.0, 1.65, 17.25], [0.0, 0.0, 19.55], [2.3, 4.91, 19.55], [2.3, 3.28, 21.86], [-0.0, 1.65, 21.86], [0.0, 0.0, 24.16], [2.3, 4.91, 24.16], [2.27, 3.26, 26.44], [-0.0, 1.63, 26.43], [-0.47, 0.72, 29.03], [2.17, 5.02, 28.65], [-2.3, 2.85, 8.62], [0.0, 8.07, 7.8], [0.0, 6.68, 10.22], [-2.3, 4.98, 10.39], [-2.3, 3.28, 12.64], [0.0, 8.2, 12.64], [0.0, 6.56, 14.95], [-2.3, 4.91, 14.95], [-2.3, 3.28, 17.25], [0.0, 8.2, 17.25], [0.0, 6.56, 19.55], [-2.3, 4.91, 19.55], [-2.3, 3.28, 21.86], [0.0, 8.2, 21.86], [0.0, 6.56, 24.16], [-2.3, 4.91, 24.16], [-2.23, 3.27, 26.39], [-0.13, 8.43, 26.38], [0.27, 7.89, 28.99], [-2.45, 4.66, 28.96], [-3.72, 3.59, 52.68], [-3.8, 8.58, 51.85], [-3.57, 10.87, 52.44], [-2.35, 10.0, 50.15], [-4.59, 11.61, 50.27], [-2.31, 7.53, 50.2], [-3.53, 3.47, 48.09], [-5.79, 5.08, 48.08], [-3.5, 10.83, 48.07], [-2.37, 10.02, 45.97], [-0.02, 8.36, 45.97], [-4.65, 4.27, 45.97], [-5.83, 10.02, 43.85], [-5.78, 5.08, 43.85], [-3.5, 10.83, 43.85], [-2.37, 10.02, 41.73], [-0.02, 8.36, 41.73], [-4.65, 4.27, 41.73], [-3.52, 3.46, 39.61], [-3.48, 8.36, 39.61], [-3.5, 10.83, 39.61], [-2.37, 10.02, 37.49], [-4.63, 11.64, 37.49], [-2.34, 7.55, 37.48], [-3.51, 3.48, 35.38], [-5.77, 5.09, 35.36], [-3.49, 10.83, 35.34], [-2.31, 10.03, 33.22], [-0.03, 8.37, 33.29], [-4.59, 4.28, 33.25], [-3.69, 3.44, 30.96], [-5.93, 5.33, 31.41], [-3.51, 10.81, 31.13], [-8.33, 6.86, 52.68], [0.81, 5.3, 51.85], [1.04, 7.59, 52.44], [2.26, 6.73, 50.15], [0.02, 8.33, 50.27], [2.3, 4.25, 50.2], [-8.14, 6.74, 48.09], [-1.18, 1.81, 48.08], [1.11, 7.55, 48.07], [2.24, 6.74, 45.97], [-4.63, 11.64, 45.97], [-0.04, 0.99, 45.97], [-1.22, 6.74, 43.85], [-1.17, 1.8, 43.85], [1.11, 7.55, 43.85], [2.24, 6.74, 41.73], [-4.63, 11.64, 41.73], [-0.04, 0.99, 41.73], [-8.13, 6.74, 39.61], [1.13, 5.08, 39.61], [1.11, 7.55, 39.61], [2.24, 6.74, 37.49], [-0.02, 8.36, 37.49], [2.27, 4.27, 37.48], [-8.13, 6.75, 35.37], [-1.18, 1.8, 35.39], [1.11, 7.56, 35.4], [2.25, 6.7, 33.34], [-4.66, 11.67, 33.18], [-0.05, 1.0, 33.31], [-8.15, 6.87, 31.03], [-1.23, 1.74, 31.25], [1.09, 7.46, 31.28], [-1.41, 6.86, 52.68], [-6.1, 5.3, 51.85], [-5.87, 7.59, 52.44], [-4.65, 6.73, 50.15], [-6.89, 8.33, 50.27], [-4.62, 4.25, 50.2], [-1.23, 6.74, 48.09], [-3.48, 8.36, 48.08], [-5.81, 7.55, 48.07], [-4.67, 6.74, 45.97], [-2.32, 5.08, 45.97], [-2.34, 7.55, 45.97], [-8.13, 6.74, 43.85], [-3.48, 8.36, 43.85], [-5.8, 7.55, 43.85], [-4.67, 6.74, 41.73], [-2.32, 5.08, 41.73], [-2.34, 7.55, 41.73], [-1.22, 6.74, 39.61], [-5.78, 5.08, 39.61], [-5.8, 7.55, 39.61], [-4.67, 6.74, 37.49], [-6.93, 8.36, 37.49], [-4.65, 4.27, 37.48], [-1.21, 6.74, 35.4], [-3.48, 8.36, 35.38], [-5.8, 7.55, 35.42], [-4.67, 6.81, 33.29], [-2.28, 5.07, 33.21], [-2.31, 7.53, 33.31], [-1.38, 6.72, 30.96], [-3.61, 8.43, 31.4], [-5.88, 7.73, 31.2], [-6.02, 10.14, 52.68], [-1.5, 2.02, 51.85], [-1.26, 4.31, 52.44], [-0.05, 3.45, 50.15], [-2.28, 5.05, 50.27], [-0.01, 0.97, 50.2], [-5.84, 10.02, 48.09], [1.13, 5.08, 48.08], [-1.2, 4.27, 48.07], [-0.07, 3.46, 45.97], [-6.93, 8.36, 45.97], [2.27, 4.27, 45.97], [-3.52, 3.46, 43.85], [1.13, 5.08, 43.85], [-1.19, 4.27, 43.85], [-0.07, 3.46, 41.73], [-6.93, 8.36, 41.73], [2.27, 4.27, 41.73], [-5.83, 10.02, 39.61], [-1.17, 1.8, 39.61], [-1.19, 4.27, 39.61], [-0.07, 3.46, 37.49], [-2.32, 5.08, 37.49], [-0.04, 0.99, 37.48], [-5.83, 10.03, 35.34], [1.15, 5.08, 35.34], [-1.18, 4.28, 35.37], [-0.02, 3.43, 33.31], [-6.92, 8.35, 33.31], [2.28, 4.24, 33.22], [-5.39, 9.51, 29.31], [1.19, 5.0, 31.1], [-1.12, 4.16, 31.11]], "relaxed_positions_A": [[-2.3, 9.4, 8.62], [-4.61, 8.07, 7.8], [-4.61, 6.68, 10.22], [-6.91, 4.98, 10.39], [-2.3, 9.83, 12.64], [-4.61, 8.2, 12.64], [-4.61, 6.56, 14.95], [-2.3, 11.46, 14.95], [-2.3, 9.83, 17.25], [-4.61, 8.2, 17.25], [-4.61, 6.56, 19.55], [-2.3, 11.46, 19.55], [-2.3, 9.83, 21.86], [-4.61, 8.2, 21.86], [-4.61, 6.56, 24.16], [-2.3, 11.46, 24.16], [-2.69, 9.89, 26.48], [-4.74, 7.97, 26.64], [-2.91, 7.68, 29.01], [-2.72, 11.66, 28.73], [-6.91, 9.4, 8.62], [0.0, 1.51, 7.8], [0.0, 0.12, 10.22], [2.31, 4.98, 10.39], [2.3, 3.28, 12.64], [0.0, 1.65, 12.64], [0.0, 0.0, 14.95], [2.3, 4.91, 14.95], [2.3, 3.28, 17.25], [0.0, 1.65, 17.25], [0.0, 0.0, 19.55], [2.3, 4.91, 19.55], [2.3, 3.28, 21.86], [0.0, 1.65, 21.86], [0.0, 0.0, 24.16], [2.3, 4.91, 24.16], [2.27, 3.23, 26.45], [-0.04, 1.66, 26.38], [-0.37, 0.73, 29.02], [2.15, 5.06, 28.58], [-2.3, 2.85, 8.62], [0.0, 8.07, 7.8], [0.0, 6.68, 10.22], [-2.3, 4.98, 10.39], [-2.3, 3.28, 12.64], [0.0, 8.2, 12.64], [0.0, 6.56, 14.95], [-2.3, 4.91, 14.95], [-2.3, 3.28, 17.25], [0.0, 8.2, 17.25], [0.0, 6.56, 19.55], [-2.3, 4.91, 19.55], [-2.3, 3.28, 21.86], [0.0, 8.2, 21.86], [0.0, 6.56, 24.16], [-2.3, 4.91, 24.16], [-2.27, 3.3, 26.47], [-0.16, 8.45, 26.31], [0.26, 7.92, 28.96], [-2.59, 4.68, 28.99], [-3.7, 3.6, 52.71], [-3.79, 8.59, 51.87], [-3.56, 10.88, 52.46], [-2.34, 10.01, 50.17], [-4.57, 11.62, 50.29], [-2.3, 7.54, 50.22], [-3.52, 3.48, 48.11], [-5.77, 5.09, 48.11], [-3.49, 10.84, 48.09], [-2.36, 10.03, 46.0], [-0.01, 8.37, 45.99], [-4.63, 4.28, 45.99], [-5.81, 10.03, 43.87], [-5.77, 5.09, 43.87], [-3.48, 10.84, 43.87], [-2.36, 10.03, 41.75], [-0.01, 8.37, 41.75], [-4.63, 4.28, 41.75], [-3.51, 3.47, 39.63], [-3.46, 8.37, 39.63], [-3.48, 10.84, 39.63], [-2.36, 10.03, 37.51], [-4.62, 11.65, 37.51], [-2.33, 7.56, 37.51], [-3.5, 3.48, 35.4], [-5.77, 5.1, 35.38], [-3.48, 10.83, 35.32], [-2.26, 10.03, 33.25], [-0.0, 8.36, 33.29], [-4.56, 4.29, 33.26], [-3.63, 3.38, 31.07], [-5.83, 5.32, 31.38], [-3.4, 10.83, 31.12], [-8.31, 6.87, 52.71], [0.82, 5.31, 51.87], [1.05, 7.6, 52.46], [2.27, 6.74, 50.17], [0.04, 8.34, 50.29], [2.31, 4.26, 50.22], [-8.13, 6.75, 48.11], [-1.16, 1.82, 48.11], [1.12, 7.56, 48.09], [2.25, 6.75, 46.0], [-4.62, 11.65, 45.99], [-0.03, 1.0, 45.99], [-1.2, 6.75, 43.87], [-1.16, 1.81, 43.87], [1.13, 7.56, 43.87], [2.25, 6.75, 41.75], [-4.62, 11.65, 41.75], [-0.03, 1.0, 41.75], [-8.12, 6.75, 39.63], [1.15, 5.09, 39.63], [1.13, 7.56, 39.63], [2.25, 6.75, 37.51], [-0.01, 8.37, 37.51], [2.28, 4.28, 37.51], [-8.13, 6.75, 35.39], [-1.16, 1.81, 35.4], [1.13, 7.56, 35.4], [2.26, 6.7, 33.35], [-4.66, 11.67, 33.16], [-0.03, 1.0, 33.3], [-8.12, 6.87, 31.11], [-1.21, 1.73, 31.22], [1.1, 7.43, 31.25], [-1.4, 6.87, 52.71], [-6.09, 5.31, 51.87], [-5.86, 7.6, 52.46], [-4.64, 6.74, 50.17], [-6.88, 8.34, 50.29], [-4.6, 4.26, 50.22], [-1.21, 6.75, 48.11], [-3.47, 8.37, 48.11], [-5.8, 7.56, 48.09], [-4.66, 6.75, 46.0], [-2.31, 5.09, 45.99], [-2.33, 7.56, 45.99], [-8.12, 6.75, 43.87], [-3.46, 8.37, 43.87], [-5.79, 7.56, 43.87], [-4.66, 6.75, 41.75], [-2.31, 5.09, 41.75], [-2.33, 7.56, 41.75], [-1.2, 6.75, 39.63], [-5.77, 5.09, 39.63], [-5.79, 7.56, 39.63], [-4.66, 6.75, 37.51], [-6.92, 8.37, 37.51], [-4.63, 4.28, 37.51], [-1.21, 6.75, 35.42], [-3.47, 8.36, 35.4], [-5.8, 7.56, 35.41], [-4.66, 6.81, 33.31], [-2.25, 5.06, 33.21], [-2.3, 7.53, 33.31], [-1.33, 6.72, 31.03], [-3.59, 8.44, 31.4], [-5.83, 7.71, 31.09], [-6.01, 10.15, 52.71], [-1.48, 2.03, 51.87], [-1.25, 4.32, 52.46], [-0.03, 3.46, 50.17], [-2.27, 5.06, 50.29], [0.01, 0.98, 50.22], [-5.82, 10.03, 48.11], [1.14, 5.09, 48.11], [-1.19, 4.28, 48.09], [-0.05, 3.47, 46.0], [-6.92, 8.37, 45.99], [2.28, 4.28, 45.99], [-3.51, 3.47, 43.87], [1.15, 5.09, 43.87], [-1.18, 4.28, 43.87], [-0.05, 3.47, 41.75], [-6.92, 8.37, 41.75], [2.28, 4.28, 41.75], [-5.81, 10.03, 39.63], [-1.16, 1.81, 39.63], [-1.18, 4.28, 39.63], [-0.05, 3.47, 37.51], [-2.31, 5.09, 37.51], [-0.03, 1.0, 37.51], [-5.83, 10.04, 35.35], [1.16, 5.08, 35.36], [-1.16, 4.28, 35.38], [-0.03, 3.44, 33.3], [-6.88, 8.35, 33.25], [2.28, 4.24, 33.2], [-5.34, 9.64, 29.35], [1.19, 4.98, 31.05], [-1.11, 4.15, 31.06]], "largest_force_eV_per_A": 0.03}, "notes_on_the_results": {"warnings": ["In r²SCAN's narrower gaps the two crystals' bands overlap, so charge that passes between them may make the offsets too small.", "The joined cell has rearranged, moving an atom of Hg in HgCdTe₂ by 2.1 Å and an atom of Li in LiAlSi by 1.9 Å, and another search could end elsewhere."]}, "run_times": ["structure search with the learned potential PET-MAD and D3 (192 atoms): 447 s on 16 vCPUs (AMD EPYC).", "r²SCAN+rVV10 potentials and edges of a bulk crystal in our DFT code, 2 runs (3 to 4 atoms): 4 to 9 s each on 16 vCPUs (AMD EPYC, Intel Xeon).", "HSE06 band edges of a bulk crystal in our DFT code, 2 runs (3 to 4 atoms): 5 to 8 s each on 16 vCPUs (AMD EPYC).", "r²SCAN+rVV10 relaxation of a slab in our DFT code, 5 runs (60 to 192 atoms): 54 to 818 s each on 16 vCPUs (AMD EPYC, Intel Xeon).", "r²SCAN+rVV10 single point of a slab in our DFT code, 5 runs (60 to 192 atoms): 61 to 420 s each on 16 vCPUs (AMD EPYC, Intel Xeon)."]}